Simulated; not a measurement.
{"title": "Diffusion of Os through NbSi₂, as an interstitial", "series": ["Guests in NbSi₂, between the sites", "Os in silicides, between the sites"], "method": "Plane-wave PAW DFT in our DFT code, in a neutral periodic cell of the ideal crystal, of fixed size, at 0 K, with no zero-point energy or spin–orbit coupling. The learned potential PET-OMat-S 1.0 proposed starting structures, and gives none of the values. r²SCAN relaxed them with quicker settings: a 2×2×2 k-mesh, a smearing of 0.2 eV, coarser grids, larger cores for a host's late metals, and plane waves that fade out around 390 eV. r²SCAN's energies are single points at those structures, on a 5×5×5 mesh (interpolated from a coarser one) with that cutoff at 570 eV and a search for lower electronic and magnetic states, and are extrapolated from a smearing of 0.1 eV to none. PBEsol, RPBE and optB86b-vdW gave single points on the coarse mesh, with spin only where r²SCAN has moments and with those structures stretched to each one's own lattice, and take r²SCAN's correction for the mesh.", "search": "The potential found 10 forms and tried 48 paths between them. r²SCAN then made 13 relaxations, screened the saddles that could matter by single points, and made 6 climbing-image elastic bands, from bent starts. No saddle's vibrations were calculated. The search lets the guest push out a host atom that stays near, but adds no other defect to the ideal crystal. This is diffusion through the perfect lattice, while in a real film grain boundaries are often much faster.", "definitions": "The migration barrier is the highest saddle of the lowest path found on which the guest can travel without end, over the defect's lowest form. The highest saddle over the guest's own element is the solution energy plus the barrier. The guest comes from hexagonal close-packed Os. A relaxation volume is by how much the defect would swell the crystal at a fixed shape (which the bulk modulus also assumes), and directions are on the conventional cell's three axes.", "known_errors": "Interstitials' barriers in compounds haven't been checked against measurements. In tests, a final mesh 1.6 times as dense moved 9 barriers by 0.01 eV on average (0.4% of their size, and 0.03 eV at most), and 21 vacancies' formation energies by 0.03 eV on average (1.4% of their size, and 0.13 eV at most). Cells of twice the size moved 14 barriers by 0.09 eV on average (3.0% of their size, and 0.39 eV at most), and 12 vacancies' formation energies by 0.07 eV on average (2.3% of their size, and 0.29 eV at most). VASP in our DFT code's place moved 7 barriers by 0.01 eV on average (0.3% of their size, and 0.02 eV at most), and 4 vacancies' formation energies by 0.01 eV on average (0.3% of their size, and 0.02 eV at most). The search can miss a lower path or form. Of 53 routes that a test searched again, twice as hard and with other potentials, 4 ended with a saddle or a resting form over 0.1 eV lower, and 2 with one that much higher, by up to 23% of the barrier. ", "host": {"name": "NbSi₂", "structure": "CrSi₂ type", "space_group": "P6_222 (180)", "r²SCAN lattice constants, Å": [4.795, 4.795, 6.582], "r²SCAN bulk modulus, GPa": 185, "supercell": "162 sites, at least 13.16 Å from their images", "formation energy, eV per atom": {"r²SCAN": -0.53, "PBEsol": -0.66, "RPBE": -0.53, "optB86b-vdW": -0.53}, "r²SCAN mean Bader charges, e": {"Nb": 0.9, "Si": -0.45}, "r²SCAN chemical potentials, in eV from the pure elements'": {"Nb-rich": {"Nb": 0.0, "Si": -0.8}, "Si-rich": {"Nb": -1.6, "Si": 0.0}}}, "values": {"migration barrier, eV": {"r²SCAN": 1.77, "PBEsol": 1.74, "RPBE": 1.75, "optB86b-vdW": 1.78}, "solution energy, eV": {"r²SCAN": 3.04, "PBEsol": 3.31, "RPBE": 2.97, "optB86b-vdW": 3.04}, "highest saddle over the guest's own element, eV": {"r²SCAN": 4.8, "PBEsol": 5.05, "RPBE": 4.71, "optB86b-vdW": 4.82}, "directions": "That barrier is for travel along [0 0 1] or any equivalent.", "migration barrier in all three dimensions, eV": {"r²SCAN": 1.97, "PBEsol": 1.82, "RPBE": 1.88, "optB86b-vdW": 1.89}, "agreement": "r²SCAN, PBEsol, RPBE and optB86b-vdW put the migration barrier from 1.74 to 1.78 eV, a spread of 2% of r²SCAN's value."}, "rates": {"about": "Each is log₁₀ of a rate in s⁻¹, as ν exp(−E/kT) with that functional's energy. ν is 1.9 THz, the frequency in a sine-shaped well of the limiting hop's r²SCAN height, length and mass. That leaves out the entropy and the number of equivalent hops, which can add two or more decades, and an error of 0.1 eV is 0.75 decades at 400 °C.", "one interstitial's passages over the highest saddle": {"100 °C": {"r²SCAN": -11.6, "PBEsol": -11.2, "RPBE": -11.3, "optB86b-vdW": -11.8}, "400 °C": {"r²SCAN": -0.9, "PBEsol": -0.7, "RPBE": -0.8, "optB86b-vdW": -1.0}, "800 °C": {"r²SCAN": 4.0, "PBEsol": 4.1, "RPBE": 4.1, "optB86b-vdW": 3.9}}}, "the lowest form, in r²SCAN": {"form": "The guest lies off the sites, 1.79 Å from the nearest.", "guest's nearest atoms' distances, Å": {"Si": [2.23, 2.23, 2.24, 2.24], "Nb": [2.73, 2.73, 2.73, 2.73]}, "guest's Bader charge, e": -2.96, "guest's Bader volume, Å³": 22.2, "guest's moment, μB": 0.0, "relaxation volume, Å³": 22.9, "atoms around the guest (x y z from it, Å)": "Si -1.59 -0.80 -1.34; Si 1.60 0.80 -1.34; Si -1.59 0.80 1.35; Si 1.59 -0.80 1.35; Nb 1.29 -2.15 -1.09; Nb -1.29 2.15 -1.09; Nb -1.29 -2.15 1.09; Nb 1.29 2.15 1.09; Nb 0.00 0.00 -3.23; Nb 0.00 0.00 3.24"}, "the highest saddle, in r²SCAN": {"on a hop in which": "the guest moves 2.17 Å", "guest's nearest atoms' distances, Å": {"Si": [2.21, 2.24, 2.39, 2.58, 2.68], "Nb": [2.51, 2.74]}, "guest's Bader charge, e": -2.02, "guest's Bader volume, Å³": 20.5, "guest's moment, μB": 0.0, "relaxation volume, Å³": 21.6, "atoms around the guest (x y z from it, Å)": "Si 0.75 2.08 -0.09; Si 0.88 -1.95 0.67; Si -1.18 -0.61 -1.99; Nb -2.49 0.08 0.24; Si 1.46 0.61 -2.04; Si -1.05 0.70 2.37; Nb 2.73 0.05 0.27; Si 1.39 -0.49 2.54; Nb -1.08 2.13 -1.96; Nb 1.41 -2.03 -1.92; Nb -1.04 -1.99 2.37"}, "path": {"about": "Energies here are r²SCAN's with the quicker settings, over form A, which is the lowest with the final ones. These hops can be repeated without end, and each round advances the guest by 2.19 Å along [0 0 1] on average.", "forms": {"A": {"energy, eV": 0.0, "form": "The guest lies off the sites, 1.79 Å from the nearest."}, "B": {"energy, eV": 1.07, "form": "The guest lies off the sites, 1.71 Å from the nearest."}}, "hops": [{"from": "B", "to": "B", "in which": "the guest moves 2.17 Å", "top, eV": 1.77}]}, "run_times": ["r²SCAN relaxation of the perfect supercell, in our DFT code (162 atoms): 75 s on 16 vCPUs (AMD EPYC).", "r²SCAN single points at the full cutoff, on the fine mesh with a search for lower electronic states, and on the coarse mesh, in our DFT code, 4 runs (162 to 163 atoms): 42 to 54 s each on one H100.", "single points in PBEsol, RPBE, optB86b-vdW, in our DFT code, 2 runs (162 to 163 atoms): 13 to 26 s each on one H100.", "relaxations of a reference crystal or molecule in each functional, in our DFT code, 8 runs (1 to 9 atoms): 7 to 84 s each on 8 vCPUs (AMD EPYC, AMD EPYC 9755, Intel Xeon Platinum 8375C).", "a search for forms and paths with the learned potential PET-OMat-S 1.0, which only proposes structures (163 atoms): 946 s on 8 vCPUs (Intel Xeon).", "a stretch of the search for the lowest path, which is many r²SCAN relaxations and elastic bands, in our DFT code (163 atoms): 257 s on one H100."]}